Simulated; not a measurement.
{"material": "R-3m Ba₃P₂O₈(0001) on R-3m Ba₃V₂O₈(0001)", "family": "junctions of semiconductors and insulators", "design": {"substrate": "Ba3V2O8", "film": "Ba3P2O8", "fit": 1}, "method": "One abrupt interface between two stoichiometric slabs in vacuum, at 0 K, with the film strained to the substrate. Indices are on the axes of each space group's standard setting. Each crystal was relaxed beforehand in r²SCAN+rVV10 in VASP. The learned potential PET-MAD ranked its faces and endings, and with D3 chose the arrangement, and but for magnetic metals and some other magnets set the film's thinning and inner displacements and each slab's far face, which DFT holds as they are. r²SCAN+rVV10 in our DFT code (PAW, 480 eV, dipole correction) relaxed up to 6 Å on each side of the interface, and the same atoms of each slab alone, for up to three pairs of endings. The values are those of the pair with the highest work of separation less the cost of its two cuts, which is the potential's less what the bare slabs gain in DFT. Band edges are those of the unstrained bulk crystals in HSE06, plus any spin–orbit shift from r²SCAN in VASP, lined up by the atoms' potentials in each slab's middle, and followed to the interface along any field there.", "check_against_measurements": {"summary": "The valence offsets were compared with published measurements on 103 pairs, whatever face was measured, and the conduction offsets on 40, many of them derived from measured gaps. They were 0.91 and 0.93 eV off (root mean square). Half of the valence offsets were within 0.38 eV, but 19 missed by over 1 eV, and the worst by 3.9 eV. Sorted afterwards, those with a face that is said to be made neutral by a partly filled plane, or with a warning of a field, did no better than predicting no change, and those with a gap of over 6 eV were about 1.2 eV off. The work and the dipole are unchecked. About a fifth of the library was added after this comparison: most of its magnets, ordered alloys and semimetals, every crystal of over 24 atoms, and those with Pr, Nd or a noble gas.", "properties": {"valence offset": {"bar": "missed, with a mean error in a change of 0.92 eV, against a bar of 0.35 and 1.76 for predicting no change", "least_change_taken_as_resolved": "0.95 eV"}, "conduction offset": {"bar": "missed, with a mean error in a change of 0.70 eV, against a bar of 0.35 and 1.42 for predicting no change", "least_change_taken_as_resolved": "0.95 eV"}}}, "known_limit": "Our DFT code often warns that a k-mesh, which is shifted off Γ, lacks the crystal's symmetry. For 107 bulk crystals with that warning, the HSE06 gaps were within 0.1 eV of VASP's. Its effect on the slabs is untested.", "warnings": ["Nothing tests how far the two crystals would react in time, or whether this interface could be grown. Other faces, endings or oxygen contents can give very different values."], "substrate": {"formula": "Ba3V2O8", "space_group": "R-3m", "lattice_lengths_A": [5.751, 5.751, 21.286], "face": "(0001)", "cells_in_the_ending": 1, "outer_planes_before_relaxing": "Ba, O₃ at 0.6 Å, V at 1.2 Å, BaO₂ at 2.7 Å", "on_the_relaxed_bare_face": "each element's outermost atom lies at a depth of 0.0 Å for Ba, 0.4 Å for O and 1.0 Å for V", "hse06_gap_eV": 5.34, "r2scan_rvv10_gap_without_spin_orbit_coupling_eV": 4.16, "spin_orbit_coupling_included": true, "bare_ionisation_energy_eV": 5.45, "bare_electron_affinity_eV": 0.11}, "film": {"formula": "Ba3P2O8", "space_group": "R-3m", "lattice_lengths_A": [5.575, 5.575, 20.902], "face": "(0001)", "cells_in_the_ending": 1, "outer_planes_before_relaxing": "Ba, O₃ at 0.5 Å, P at 1.1 Å, BaO₂ at 2.6 Å", "on_the_relaxed_bare_face": "each element's outermost atom lies at a depth of 0.0 Å for Ba, 0.4 Å for O and 0.9 Å for P", "note": "The lattice lengths are the unstrained crystal's, and the bare levels the strained film's.", "hse06_gap_eV": 7.06, "r2scan_rvv10_gap_without_spin_orbit_coupling_eV": 5.98, "spin_orbit_coupling_included": true, "bare_ionisation_energy_eV": 5.46, "bare_electron_affinity_eV": -1.6}, "fit": "1 cell of Ba₃P₂O₈(0001) on 1 of Ba₃V₂O₈(0001), with [2-1-10] along [1-210], in 28.6 Å² and 78 atoms; the film is strained by +3.1% and +3.1% in the plane and −1.8% along its normal", "values": {"valence_offset_eV": -0.0, "conduction_offset_eV": 1.72, "work_of_separation_J_per_m2": 1.29, "shortest_distance_across_A": 2.81, "interface_dipole_eV": 0.0, "alignment": "between types I and II, as the two valence edges are nearly level"}, "standard_errors": {}, "definitions": {"valence_offset_eV": "The film's valence edge less the substrate's.", "conduction_offset_eV": "The film's conduction edge less the substrate's.", "work_of_separation_J_per_m2": "The energy to part the interface into two relaxed slabs, with the film still strained.", "shortest_distance_across_A": "The shortest distance between an atom of the substrate and one of the film.", "interface_dipole_eV": "How far joining raises the film's levels against the substrate's, from where a common vacuum level puts them."}, "search": ["the learned potential PET-MAD, with D3's dispersion, relaxed 32 placings, and has a work of separation of 1.26 J/m² for this one", "Ba₃V₂O₈ ends, before relaxing and in one cell of its face, in Ba, O₃ at 0.6 Å, V at 1.2 Å, BaO₂ at 2.7 Å", "Ba₃P₂O₈ ends, before relaxing and in one cell of its face, in Ba, O₃ at 0.5 Å, P at 1.1 Å, BaO₂ at 2.6 Å"], "other_endings": [], "bonding": "shortest distance across 2.81 Å (Ba–O, the film's atom first); contacts within 1.17 times their covalent radii and 0.7 Å of both atoms' shortest: Ba–O 10.5 per nm² at 2.81 Å, O–Ba 10.5 per nm² at 2.86–2.87 Å", "structure": {"cell_A": [[5.751, 0.0, 0.0], [-2.875, 4.98, 0.0], [0.0, 0.0, 53.76]], "symbols": "Ba O O O V O Ba O V O O O Ba Ba O O O V O Ba O V O O O Ba Ba O O O V O Ba O V O O O Ba Ba O O O P O Ba O P O O O Ba Ba O O O P O Ba O P O O O Ba Ba O O O P O Ba O P O O O Ba", "substrate_atoms": 39, "positions_from_the_learned_potential_A": [[-2.87, 4.98, 6.95], [4.27, 2.44, 7.4], [1.5, 2.48, 7.41], [2.85, 0.06, 7.39], [2.88, 1.66, 8.0], [2.87, 4.97, 9.41], [0.0, 3.33, 9.49], [2.88, 1.64, 9.71], [5.75, 0.0, 11.12], [1.48, 4.17, 11.69], [-1.48, 4.17, 11.69], [-0.0, 1.62, 11.69], [2.88, 1.66, 12.26], [-0.0, 3.32, 13.9], [1.4, 0.81, 14.47], [4.35, 0.81, 14.47], [2.88, 3.36, 14.47], [5.75, 0.0, 15.05], [0.0, 3.32, 16.5], [2.88, 1.66, 16.63], [2.88, 4.98, 16.76], [-0.0, 3.32, 18.2], [-1.4, 2.51, 18.79], [1.4, 2.51, 18.79], [0.0, 4.94, 18.79], [0.0, 0.0, 19.36], [2.88, 1.66, 20.99], [1.4, 4.13, 21.57], [-1.4, 4.13, 21.57], [-0.0, 1.7, 21.57], [0.0, 3.32, 22.14], [2.89, 1.65, 23.59], [5.75, 0.01, 23.71], [0.0, 3.31, 23.84], [2.88, 1.66, 25.28], [1.47, 0.86, 25.85], [4.27, 0.84, 25.86], [2.88, 3.27, 25.85], [0.0, 3.32, 26.43], [0.01, 3.31, 46.81], [4.13, 0.9, 46.4], [2.9, 3.11, 46.4], [1.61, 0.94, 46.4], [2.88, 1.65, 45.87], [2.89, 1.65, 44.33], [2.88, 4.97, 44.42], [0.01, 3.32, 44.36], [0.01, 3.31, 42.82], [-1.25, 4.08, 42.32], [-0.03, 1.84, 42.32], [1.3, 4.02, 42.32], [2.88, 1.65, 41.78], [-2.87, 4.97, 40.1], [1.26, 2.55, 39.56], [0.04, 4.78, 39.56], [-1.28, 2.61, 39.56], [0.01, 3.31, 39.05], [0.01, 3.31, 37.51], [2.88, 1.65, 37.52], [-2.87, 4.98, 37.53], [-2.87, 4.97, 35.99], [4.5, 0.76, 35.48], [2.85, 3.5, 35.48], [1.3, 0.7, 35.47], [0.01, 3.31, 34.94], [2.88, 1.65, 33.25], [-1.6, 4.23, 32.72], [0.01, 1.46, 32.73], [1.61, 4.25, 32.73], [-2.87, 4.98, 32.21], [5.74, 0.0, 30.67], [0.02, 3.31, 30.67], [2.86, 1.66, 30.68], [2.88, 1.66, 29.14], [1.61, 2.39, 28.61], [2.88, 0.19, 28.63], [4.15, 2.39, 28.63], [-2.87, 4.97, 28.08]], "relaxed_positions_A": [[-2.87, 4.98, 6.95], [4.27, 2.44, 7.4], [1.5, 2.48, 7.41], [2.85, 0.06, 7.39], [2.88, 1.66, 8.0], [2.87, 4.97, 9.41], [0.0, 3.33, 9.49], [2.88, 1.64, 9.71], [5.75, 0.0, 11.12], [1.48, 4.17, 11.69], [-1.48, 4.17, 11.69], [0.0, 1.62, 11.69], [2.88, 1.66, 12.26], [0.0, 3.32, 13.9], [1.4, 0.81, 14.47], [4.35, 0.81, 14.47], [2.88, 3.36, 14.47], [5.75, 0.0, 15.05], [0.0, 3.32, 16.5], [2.88, 1.66, 16.63], [2.88, 4.98, 16.76], [0.0, 3.32, 18.2], [-1.4, 2.51, 18.79], [1.4, 2.51, 18.79], [0.0, 4.94, 18.79], [0.0, 0.0, 19.36], [2.88, 1.66, 20.99], [1.4, 4.13, 21.57], [-1.4, 4.13, 21.57], [0.0, 1.7, 21.57], [0.0, 3.32, 22.14], [2.88, 1.65, 23.58], [5.75, 0.0, 23.72], [0.0, 3.32, 23.84], [2.88, 1.66, 25.28], [1.48, 0.85, 25.86], [4.27, 0.85, 25.86], [2.88, 3.27, 25.85], [0.0, 3.32, 26.44], [0.01, 3.32, 46.83], [4.13, 0.9, 46.42], [2.9, 3.11, 46.41], [1.6, 0.94, 46.41], [2.88, 1.65, 45.89], [2.89, 1.65, 44.34], [2.88, 4.98, 44.43], [0.01, 3.32, 44.38], [0.01, 3.32, 42.83], [-1.25, 4.08, 42.33], [-0.03, 1.85, 42.34], [1.29, 4.02, 42.33], [2.88, 1.66, 41.8], [-2.87, 4.98, 40.11], [1.26, 2.55, 39.57], [0.03, 4.78, 39.57], [-1.28, 2.61, 39.57], [0.01, 3.32, 39.06], [0.01, 3.32, 37.52], [2.88, 1.66, 37.53], [-2.87, 4.98, 37.54], [-2.87, 4.98, 36.0], [4.5, 0.76, 35.49], [2.85, 3.51, 35.49], [1.29, 0.7, 35.49], [0.0, 3.32, 34.95], [2.88, 1.66, 33.27], [-1.6, 4.24, 32.72], [0.01, 1.46, 32.73], [1.6, 4.25, 32.73], [-2.87, 4.98, 32.21], [5.75, 0.0, 30.67], [0.01, 3.31, 30.68], [2.87, 1.66, 30.68], [2.88, 1.66, 29.15], [1.61, 2.39, 28.62], [2.88, 0.19, 28.62], [4.15, 2.39, 28.63], [-2.87, 4.98, 28.09]], "largest_force_eV_per_A": 0.068}, "run_times": ["structure search with the learned potential PET-MAD and D3 (78 atoms): 189 s on 16 vCPUs (Intel Xeon).", "r²SCAN+rVV10 potentials and edges of a bulk crystal in our DFT code, 2 runs (13 atoms): 5 to 6 s each on 16 vCPUs (AMD EPYC).", "HSE06 band edges of a bulk crystal in our DFT code, 2 runs (13 atoms): 21 s each on 16 vCPUs (AMD EPYC, Intel Xeon).", "r²SCAN+rVV10 relaxation of a slab in our DFT code, 3 runs (39 to 78 atoms): 58 to 141 s each on 16 vCPUs (AMD EPYC, Intel Xeon).", "r²SCAN+rVV10 single point of a slab in our DFT code, 3 runs (39 to 78 atoms): 23 to 68 s each on 16 vCPUs (AMD EPYC, Intel Xeon)."]}